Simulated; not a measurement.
{"formula": "Mg8Ga3", "space_group": "P-1", "property": "orbital make-up of the electronic states", "method": {"name": "r²SCAN, with Löwdin's projections of the states", "program": "our DFT code", "known_error": "In our tests on 61 crystals, our DFT code and VASP agreed within 0.05 eV on a centre and 1 point on a share nine times in ten, but another choice of orbitals often changes a share by 10 to 60% of itself, and typically moves a centre by 0.1 eV, or by 0.3 for an early metal's d and 0.7 for a metal's p."}, "notes": ["Our DFT code projects the states on free atoms' orbitals, made orthogonal by Löwdin's method, and our own script averages over energy, so counts and shares are approximate.", "A shell's centre is the mean energy of the middle 80% of its filled states, over all its element's atoms, and its marks are the means around their 10% and 90% points. Its count includes its share of the bonds, so a formally empty shell has one too.", "Energies are from the Fermi level, and states are counted down to −17 eV. A shell may have gaps between its marks, so its centre is a mean and needn't be a level. Weight in a distant band can pull a mark far out, and the centre too.", "Densities of states are of both spins, and are converged to about 5%, except beside narrow peaks and in dips. Those at the Fermi level are averaged over about 0.1 eV, so beside a steep edge they take in its tail."], "caution": "Some of these results are doubtful; see the notes after them.", "structure": {"cell": {"a": 8.028, "b": 8.223, "c": 8.289, "alpha": 98.53, "beta": 101.84, "gamma": 119.84}, "sites": [["Mg", "2i", 0.0285, 0.7107, 0.1614], ["Mg", "2i", 0.0329, 0.7021, 0.7999], ["Mg", "2i", 0.1619, 0.1244, 0.3969], ["Mg", "2i", 0.2023, 0.5092, 0.6087], ["Mg", "2i", 0.2754, 0.1481, 0.8044], ["Mg", "2i", 0.3858, 0.4053, 0.1478], ["Mg", "2i", 0.4248, 0.7742, 0.3895], ["Mg", "2i", 0.4498, 0.0585, 0.1654], ["Ga", "1a", 0, 0, 0], ["Ga", "1h", 0.5, 0.5, 0.5], ["Ga", "2i", 0.181, 0.8424, 0.5364], ["Ga", "2i", 0.3219, 0.6612, 1.0005]], "relaxed_in": "r²SCAN", "starting_structure": "a guess, made by putting other elements into a known structure and scaling its cell"}, "values": {"filled_shells": {"Ga 4s": {"electrons_per_atom": 1.6, "centre_eV": -6.58, "lower_mark_eV": -8.3, "upper_mark_eV": -2.7}, "Ga 4p": {"electrons_per_atom": 3.9, "centre_eV": -2.56, "lower_mark_eV": -4.8, "upper_mark_eV": -0.7}}, "states_at_the_fermi_level_per_eV_per_atom": 0.29, "mean_states_per_eV_per_atom_in_ranges_from_the_fermi_level": {"−1.5 to 0 eV": 0.33, "−0.3 to 0 eV": 0.29, "0 to 0.3 eV": 0.29, "0 to 1.5 eV": 0.34}, "shares_at_the_fermi_level_percent": {"Ga 4p": 40, "Ga 4s": 4, "the rest": 57}, "states_at_the_fermi_level_per_eV_per_atom_of_its_element": {"Ga 4s": 0.041, "Ga 4p": 0.42}}, "ground_state": {"method": "r²SCAN", "program": "our DFT code", "energy_above_hull_meV_per_atom": 7, "magnetic_order": "none"}, "notes_on_the_results": {"notes": ["Within 1.5 eV of the Fermi level the density of states, per eV and atom and averaged over about 0.1 eV, is highest (0.41) at +1.40 eV. Within 1.5 eV of the Fermi level it is lowest (0.28) at +0.30 eV.", "The rest of the states lies in shells that aren't named, such as most elements' outer s, or in no orbital, as between the atoms. At the Fermi level it is so large that the named shells are a poor description. Most metals' empty p shells aren't projected on, so their neighbours' counts and shares take in part of that weight."]}, "run_times": {"this_property": ["Our DFT code, r²SCAN single point with density of states (22 atoms, 5×5×5 k-mesh, 900-point k-mesh for the density of states): 4.3 min on 16 vCPUs (Intel Xeon)."]}}